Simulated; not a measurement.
{"formula": "Ce2UOs3", "space_group": "R-3m", "property": "plasma frequency and Fermi velocity", "method": {"name": "r²SCAN", "program": "The DFT code and BoltzTraP2 26.3.1", "known_error": "In our tests on 28 metals, its plasma frequencies missed the measured ones by 13% in the median and were mostly too high, most of all in the magnets Fe and FeSn, at 1.7 and 2.6 times the measured."}, "notes": ["BoltzTraP2 interpolated the bands from 518 irreducible k-points. The sums over the Fermi surface are at 300 K, without spin–orbit coupling. The plasma frequency is Drude's, unscreened. All electrons are taken to have one mean free path λ, which isn't calculated. Correlations that make electrons heavier are left out.", "In reality an actinide's 5f bands are much changed by spin–orbit coupling and by correlation, which are left out, so these figures are only a rough guide wherever those bands reach the Fermi level.", "Where Ce's 4f states lie at the Fermi level, their correlation can make the real velocity and plasma frequency far lower.", "The remaining notes are on the crystal's structure and ground state.", "r²SCAN leaves the 4f electron of trivalent Ce at the Fermi level, which can make an insulator a metal. A partly filled 4f shell has several states in r²SCAN, and a calculation can end in one that is up to 0.1 eV per atom above the lowest.", "DFT can miss strong correlation in the 5f bands of uranium, so the real states at the Fermi level may be quite different."], "structure": {"cell": {"a": 5.788, "c": 12.231}, "sites": [["Ce", "6c", 0, 0, 0.3791], ["U", "3a", 0, 0, 0], ["Os", "9d", 0.5, 0, 0.5]], "relaxed_in": "r²SCAN", "starting_structure": "a guess, made by putting other elements into another crystal's structure, and relaxing or resizing it with learned potentials"}, "values": {"plasma_frequency_eV": 3.11, "rms_fermi_velocity_1e5_m_per_s": 2.7, "resistivity_times_mean_free_path_1e-16_ohm_m2": 14.6, "lowest_plasma_frequency_eV": 2.48, "highest_plasma_frequency_eV": 4.09, "resistivity_times_mean_free_path_along_best_axis_1e-16_ohm_m2": 8.78, "resistivity_times_mean_free_path_along_worst_axis_1e-16_ohm_m2": 21.7}, "ground_state": {"method": "r²SCAN", "program": "dft", "energy_above_hull_meV_per_atom": 0, "magnetic_order": "none"}, "notes_on_the_results": {"notes": ["The plasma frequency is 2.48 eV in the ab plane and 4.09 along c, with a root mean square of 3.11. On their own k-mesh, these sums have 1.00 states per eV and atom at the Fermi level.", "The resistivity times λ is 21.7 × 10⁻¹⁶ Ω m² in the ab plane and 8.78 along c, with a harmonic mean of 14.6."]}, "run_times": {"this_property": ["r²SCAN single point with band energies, 2 runs (6 atoms, 500 k-points): 11 s (bands at 77 k-points) and 18 s (bands at 231 k-points) on 4 vCPUs (Intel Xeon).", "r²SCAN single point with band energies, 3 runs (6 atoms, 500 k-points): from 7 s to 21 s (both of those: bands at 320 k-points) on 16 vCPUs, summing to 40 s.", "BoltzTraP2, band interpolation and Boltzmann transport, 3 runs (6 atoms, 10 bands): from 5 s (77 irreducible k-points) to 6 s (518 irreducible k-points) on 4 vCPUs (AMD EPYC), summing to 16 s.", "Together these used 14 vCPU-minutes."]}}